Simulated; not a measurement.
{"subject": "Segregation of Te to the Σ5 (210)[001] symmetric tilt boundary of Cu (fcc)", "series": ["Guests at the Σ5 (210)[001] symmetric tilt boundary of Cu (fcc), in which the guest changes", "Te at the grain boundaries of Cu (fcc), in which the boundary changes", "Te at the Σ5 (210)[001] symmetric tilt boundary of fcc metals, in which the host changes"], "method": "Plane-wave PAW r²SCAN, at a cutoff of 450 eV, with no spin–orbit coupling, zero-point energy or entropy. The periodic cell has 180 sites and one guest for every 0.86 nm² of the boundary, 8.8 Å from its images. Its size is fixed, and its second boundary, whose atoms are held, is 12.3 Å away. The learned potential PET-MAD proposed forms at the boundary from 20 starts. r²SCAN relaxed 6 of those forms, mostly the likeliest to be lowest. The perfect crystal, in a cell of 108 sites, was searched likewise. The starts had the guest both on sites and in holes, and an atom that it replaces goes to the perfect crystal. A guest beside a vacancy wasn't tried, and a large one may lie lower there. Relaxations ran to 0.015 eV/Å, looser than the program's default, on 4 k-points with a Gaussian smearing of 0.25 eV. Each energy is a single point on 27 k-points, at a smearing of 0.15 eV, with a search for lower electronic states, extrapolated to no smearing. In those the program solves a few k-points and interpolates to the rest, which isn't its default, and the search's trials take a coarser mesh. The other cells' meshes are about as dense. The other methods are such single points on r²SCAN's lowest structures, scaled to their own volume of Cu: PBEsol (360 eV, lengths × 0.9964) and RPBE (360 eV, lengths × 1.0269). Neighbours are an element's atoms up to 1.25 times as far as its nearest. A segregation energy is a form's energy less that of the guest's lowest form in the perfect crystal, so a negative one means that the boundary binds it. Whether the guest would dissolve or precipitate isn't tested.", "known_errors": "In our tests on 14 cases in metals, twice the area moved the lowest segregation energy by 0.04 eV on average (6% of the mean size, and at most 0.20 eV), and the change in the work of separation by 0.05 eV on average (5% of the mean size, and at most 0.39 eV). Harder searches on other potentials found a form over 0.05 eV lower, in the bulk or at the boundary, in none of 40 random cases, and on the faces in 1 of 40.", "lab_check": "This sort missed its lab check, of segregation energies in metals. Differences between guests' enthalpies in one metal were off by 0.43 eV, or 139% of their measured size. The median of three of our higher-energy boundaries stood for a polycrystal. Ours is the lowest site's energy at 0 K, while a measurement is made hot, and averages over many sites.", "clean_boundary": {"method": "r²SCAN", "crystal": "fcc", "sigma": 5, "disorientation_deg": 36.87, "energy_J_m2": 0.999, "excess_volume_A": 0.35, "work_of_separation_J_m2": 2.86, "roomiest_hole_radius_A": 2.02, "roomiest_hole_radius_in_the_bulk_A": 1.79, "repeat_in_coincidence_cells": 1, "found_by": "A search of 1,082 trials on interatomic potentials, ranked by the learned PET-MAD, varied the grains' slide, the boundary's number of atoms and its repeat, at the crystal's composition. r²SCAN relaxed the lowest candidates, and this is the lowest of those that ended soundly, or the simplest that ties with it."}, "in_the_perfect_crystal": [{"form": "in place of Cu", "r²SCAN": {"site_without_the_guest": {"neighbours": "12 Cu at a mean 2.53 Å", "Voronoi_volume_A3": 11.4}, "guest_to_neighbours_A": {"Cu": [2.64, 2.64, 2.64, 2.64, 2.64, 2.64, 2.64, 2.64, 2.64, 2.64, 2.64, 2.64]}, "guest_Voronoi_volume_A3": 13.0, "largest_move_of_the_host_A": 0.11, "guest_Bader_charge_e": -0.15}}], "at_the_boundary": [{"form": "in place of Cu, on the plane (the roomiest site)", "such_places_per_nm2": 7.0, "r²SCAN": {"site_without_the_guest": {"neighbours": "12 Cu at a mean 2.63 Å", "Voronoi_volume_A3": 13.3}, "guest_to_neighbours_A": {"Cu": [2.71, 2.71, 2.71, 2.71, 2.73, 2.73, 2.74, 2.74, 2.74, 2.74, 2.79, 2.79]}, "guest_Voronoi_volume_A3": 15.0, "largest_move_of_the_host_A": 0.18, "guest_Bader_charge_e": -0.15, "segregation_energy_eV": -1.08}}, {"form": "in place of Cu, 1.1 Å from the plane", "such_places_per_nm2": 13.99, "r²SCAN": {"site_without_the_guest": {"neighbours": "10 Cu at a mean 2.49 Å", "Voronoi_volume_A3": 11.8}, "guest_to_neighbours_A": {"Cu": [2.39, 2.58, 2.58, 2.59, 2.6, 2.61, 2.63, 2.77, 2.82, 2.83]}, "guest_Voronoi_volume_A3": 14.3, "largest_move_of_the_host_A": 0.27, "guest_Bader_charge_e": -0.19, "segregation_energy_eV": -0.87}}, {"form": "in place of Cu, 1.7 Å from the plane", "such_places_per_nm2": 13.99, "r²SCAN": {"site_without_the_guest": {"neighbours": "11 Cu at a mean 2.55 Å", "Voronoi_volume_A3": 12.5}, "guest_to_neighbours_A": {"Cu": [2.57, 2.57, 2.6, 2.64, 2.64, 2.72, 2.73, 2.76, 2.87, 2.89, 2.92, 3.14]}, "guest_Voronoi_volume_A3": 14.7, "largest_move_of_the_host_A": 0.21, "guest_Bader_charge_e": -0.12, "segregation_energy_eV": -0.68}}, {"form": "on a site of Cu, whose atom it has pushed into a hole, on the plane", "such_places_per_nm2": 7.0, "r²SCAN": {"site_without_the_guest": {"neighbours": "12 Cu at a mean 2.63 Å", "Voronoi_volume_A3": 13.3}, "guest_to_neighbours_A": {"Cu": [2.66, 2.66, 2.69, 2.7, 2.7, 2.76, 2.76, 2.8, 2.8, 2.83, 2.83, 2.94, 2.94]}, "guest_Voronoi_volume_A3": 15.1, "largest_move_of_the_host_but_for_the_pushed_atom_A": 0.39, "guest_Bader_charge_e": -0.1, "segregation_energy_eV": -0.65}}, {"form": "in place of Cu, 2.6 Å from the plane", "such_places_per_nm2": 13.99, "r²SCAN": {"site_without_the_guest": {"neighbours": "12 Cu at a mean 2.53 Å", "Voronoi_volume_A3": 11.5}, "guest_to_neighbours_A": {"Cu": [2.6, 2.62, 2.63, 2.63, 2.65, 2.65, 2.68, 2.69, 2.7, 2.7, 2.72, 2.73]}, "guest_Voronoi_volume_A3": 13.4, "largest_move_of_the_host_A": 0.25, "guest_Bader_charge_e": -0.16, "segregation_energy_eV": -0.19}}, {"form": "in place of Cu, 3.4 Å from the plane (the tightest site)", "such_places_per_nm2": 13.99, "r²SCAN": {"site_without_the_guest": {"neighbours": "12 Cu at a mean 2.53 Å", "Voronoi_volume_A3": 11.4}, "guest_to_neighbours_A": {"Cu": [2.5, 2.58, 2.6, 2.61, 2.64, 2.65, 2.65, 2.66, 2.68, 2.69, 2.79, 2.8]}, "guest_Voronoi_volume_A3": 13.2, "largest_move_of_the_host_A": 0.29, "guest_Bader_charge_e": -0.15, "segregation_energy_eV": 0.0}}], "lowest_form": {"segregation_energy_eV": {"r²SCAN": -1.08, "PBEsol": -1.04, "RPBE": -0.87}, "agreement": "The methods agree on the sign. In r²SCAN, PBEsol and RPBE the boundary binds the guest. They span 0.21 eV, or 19% of the largest."}, "cohesion": {"method": "The cell is parted at the weakest cut that was found for the clean boundary (others may be as weak) by 13 Å of vacuum, with a dipole correction, and relaxed. The change in the work of separation is the guest's energy on the faces less that in its lowest form at the boundary (Rice and Wang's measure), so a positive one strengthens it and a negative one embrittles it. This is ideal brittle parting, with no plasticity, and it matters only as far as the guest gathers there. r²SCAN relaxed 3 of the potential's forms on the faces.", "lab_check": "This sort passed its lab check, of the sign of a guest's effect on cohesion in metals. Most of those measurements are loose, and the size of the change is unchecked.", "with_the_guest_in_its_lowest_form_on_or_just_under_either_face": {"form": "added, 1.2 Å beyond the outermost plane of a face", "r²SCAN": {"guest_to_neighbours_A": {"Cu": [2.65, 2.66, 2.66, 2.73, 2.73, 2.83]}, "largest_move_of_the_host_A": 0.08, "guest_Bader_charge_e": -0.34, "change_in_work_function_eV": 0.1, "segregation_energy_eV": -3.49}, "change_in_work_of_separation_eV_per_guest": {"r²SCAN": -2.41, "PBEsol": -2.13, "RPBE": -1.96}, "at_this_coverage": {"r²SCAN": {"J_m2": -0.45, "percent_of_the_clean_work": -15.7}}, "agreement": "The methods agree on the sign. In r²SCAN, PBEsol and RPBE it lowers the work of separation of the boundary. They span 0.45 eV, or 19% of the largest."}, "with_the_guest_left_where_that_cut_finds_it": {"form": "1.2 Å beyond the outermost plane of a face, with one Cu site left empty on the other face", "r²SCAN": {"site_without_the_guest": {"neighbours": "6 Cu at a mean 2.46 Å"}, "guest_to_neighbours_A": {"Cu": [2.65, 2.66, 2.67, 2.73, 2.74, 2.83]}, "largest_move_of_the_host_A": 0.08, "guest_Bader_charge_e": -0.34, "change_in_work_function_eV": 0.07, "segregation_energy_eV": -3.46}, "change_in_work_of_separation_eV_per_guest": {"r²SCAN": -2.38, "PBEsol": -2.1, "RPBE": -1.94}, "at_this_coverage": {"r²SCAN": {"J_m2": -0.44, "percent_of_the_clean_work": -15.5}}, "agreement": "The methods agree on the sign. In r²SCAN, PBEsol and RPBE it lowers the work of this parting, which isn't the easiest. They span 0.44 eV, or 18% of the largest."}}, "structure": {"about": "The lowest form at the boundary, relaxed in r²SCAN, in Å, from the guest outwards. The boundary is normal to z.", "cell": [[10.727, 0.0, 0.0], [3.576, 7.995, 0.0], [0.0, 0.0, 24.686]], "atoms": "Te 0.00 0.00 0.00; Cu -1.86 1.60 -1.16; Cu 1.85 1.60 -1.16; Cu -1.85 1.60 1.16; Cu 1.85 1.60 1.16; Cu 0.00 -2.47 1.16; Cu 0.00 -2.48 -1.16; Cu 1.85 -0.85 -1.82; Cu 1.86 -0.84 1.83; Cu -1.86 -0.86 1.82; Cu -1.86 -0.86 -1.83; Cu 0.00 0.77 -2.68; Cu 0.00 0.77 2.69; Cu 0.00 3.17 -1.72; Cu 0.00 3.17 1.72; Cu -3.62 -0.01 0.00; Cu 3.64 0.00 0.00; Cu 0.00 -1.64 -3.44; Cu 0.00 -1.64 3.45; Cu 1.80 -3.98 0.00; Cu 1.79 3.99 0.00; Cu 3.59 -2.42 1.14; Cu 3.59 -2.42 -1.14; Cu -3.58 -2.44 1.14; Cu -3.58 -2.44 -1.14; Cu -3.60 0.73 -2.61; Cu -3.60 0.73 2.61; Cu 3.61 0.73 2.60; Cu 3.61 0.73 -2.60; Cu -1.80 2.36 -3.44; Cu 1.80 2.36 -3.44; Cu 1.80 -3.27 -2.59; Cu 1.81 2.36 3.44; Cu -1.80 2.36 3.44; Cu 1.80 -3.27 2.59; Cu -1.79 -3.29 2.59; Cu -1.79 -3.29 -2.59; Cu 1.81 -0.05 -4.21; Cu -1.80 -0.05 -4.21; Cu 1.81 -0.05 4.21; Cu -1.80 -0.05 4.22; Cu 3.60 3.16 -1.70; Cu -3.59 3.18 1.70; Cu -3.59 3.18 -1.70; Cu 3.60 3.16 1.70; Cu -3.60 -1.65 -3.44; Cu 3.60 -1.64 3.44; Cu 3.60 -1.65 -3.44; Cu -3.60 -1.65 3.44; Cu 0.00 1.55 -5.02; Cu 0.00 1.56 5.02; Cu -5.36 -0.85 1.71; Cu -5.36 -0.85 -1.71; Cu 5.38 1.57 -1.14; Cu 5.38 1.57 1.14; Cu 0.00 3.93 -4.19; Cu 0.00 3.93 4.19; Cu -1.79 -2.46 4.99; Cu -1.79 -2.46 -4.99; Cu 1.80 -2.45 -4.99; Cu 1.80 -2.45 5.00; Cu 0.00 -0.84 -5.81; Cu 0.00 -0.84 5.81; Cu -3.58 1.55 -5.01; Cu 3.59 1.55 -5.01; Cu -3.58 1.55 5.01; Cu 3.59 1.55 5.01; Cu -5.37 -3.99 0.00; Cu -3.57 3.94 -4.19; Cu -3.58 3.94 4.19; Cu 3.58 3.94 -4.18; Cu 3.58 3.95 4.18; Cu 5.37 2.37 -3.43; Cu 5.37 2.37 3.43; Cu -5.37 -3.29 -2.58; Cu -5.37 -3.29 2.58; Cu -5.36 -0.06 -4.20; Cu -5.36 -0.06 4.20; Cu -1.79 3.15 -5.81; Cu 1.80 3.16 -5.81; Cu 1.80 3.16 5.81; Cu -1.79 3.15 5.82; Cu -1.79 0.75 -6.59; Cu 1.80 0.76 -6.59; Cu 1.80 0.76 6.59; Cu -1.79 0.75 6.59; Cu -3.58 -0.85 -5.81; Cu -3.58 -0.85 5.81; Cu 3.58 -0.85 -5.81; Cu 3.59 -0.85 5.82; Cu 0.00 -3.24 6.57; Cu 0.00 -3.24 -6.58; Cu -5.36 -2.46 -5.00; Cu -5.36 -2.46 5.00; Cu 0.00 2.36 7.40; Cu 0.00 2.36 -7.40; Cu -1.79 -1.64 -7.39; Cu -1.79 -1.64 7.39; Cu 1.79 -1.64 -7.39; Cu 1.79 -1.63 7.39; Cu -3.58 -3.25 -6.58; Cu -3.57 -3.25 6.58; Cu 3.58 -3.25 -6.58; Cu 3.58 -3.25 6.58; Cu 0.00 -0.04 -8.20; Cu 0.00 -0.03 8.20; Cu 5.37 3.16 -5.81; Cu 5.37 3.16 5.81; Cu 5.37 0.76 -6.59; Cu 5.37 0.76 6.59; Cu -3.58 2.36 -7.40; Cu 3.58 2.37 -7.40; Cu -3.58 2.36 7.40; Cu 3.58 2.37 7.40; Cu -3.57 -0.04 -8.20; Cu -3.57 -0.04 8.21; Cu 3.58 -0.04 -8.20; Cu 3.58 -0.03 8.21; Cu -1.79 1.55 -8.95; Cu -1.78 1.55 8.95; Cu 1.79 1.55 -8.95; Cu 1.79 1.55 8.95; Cu 0.00 -2.45 8.95; Cu -5.36 -1.64 -7.39; Cu 0.00 -2.45 -8.95; Cu -5.36 -1.64 7.39; Cu 1.79 3.96 -8.20; Cu 1.79 3.96 8.20; Cu -1.79 3.96 -8.20; Cu -1.79 3.96 8.21; Cu -3.57 -2.45 -8.95; Cu 3.58 -2.45 -8.95; Cu -3.57 -2.45 8.95; Cu 3.58 -2.45 8.95; Cu -1.78 -0.81 -9.79; Cu -1.78 -0.81 9.79; Cu 1.79 -0.81 -9.79; Cu 1.79 -0.81 9.79; Cu 0.00 3.19 9.79; Cu 0.00 3.19 -9.79; Cu 5.37 1.55 -8.95; Cu 5.37 1.55 8.95; Cu 5.37 3.96 -8.20; Cu 5.37 3.97 8.20; Cu 0.00 0.76 -10.67; Cu 0.00 0.76 10.67; Cu -3.57 3.19 -9.79; Cu -3.57 3.19 9.79; Cu 3.58 3.19 -9.79; Cu 3.58 3.19 9.79; Cu -5.36 -0.81 -9.79; Cu -5.36 -0.81 9.79; Cu -3.57 0.76 -10.67; Cu -3.57 0.76 10.67; Cu 3.58 0.76 -10.67; Cu 3.58 0.76 10.67; Cu -1.78 -3.24 -10.67; Cu -1.78 -3.24 10.67; Cu 1.79 -3.24 -10.67; Cu 1.79 -3.24 10.67; Cu 0.00 -1.65 -11.21; Cu 0.00 -1.65 11.21; Cu -1.78 2.35 -11.21; Cu 1.79 2.35 -11.21; Cu -1.78 2.35 11.21; Cu 1.79 2.35 11.21; Cu -3.57 -1.65 -11.21; Cu -3.57 -1.65 11.21; Cu 3.58 -1.65 -11.21; Cu 3.58 -1.65 11.21; Cu -5.36 -3.24 -10.67; Cu -5.36 -3.24 10.67; Cu -1.78 -0.11 -12.34; Cu 1.79 -0.11 -12.34; Cu 5.37 2.35 -11.21; Cu 5.37 2.35 11.21; Cu 0.00 3.89 -12.34; Cu -3.57 3.89 -12.34; Cu 3.58 3.89 -12.34; Cu -5.36 -0.11 -12.34"}, "run_times": ["relaxations with the learned potential PET-MAD, which propose the guest's sites, 3 runs (108 to 180 atoms): 110 to 241 s each on 16 vCPUs (AMD EPYC).", "r²SCAN relaxation, 5 runs (108 to 180 atoms): 95 to 300 s each on 8 vCPUs (AMD EPYC).", "r²SCAN single point, with a search for lower electronic states, in the DFT code (108 atoms): 354 s on 16 vCPUs (AMD EPYC).", "r²SCAN single point, with a search for lower electronic states, in the DFT code, 9 runs (108 to 181 atoms): 32 to 128 s each on one H200.", "PBEsol stresses of the perfect crystal, for its lattice, in the DFT code (1 atoms): 4 s on 16 vCPUs (AMD EPYC).", "PBEsol single point, with a search for lower electronic states, in the DFT code, 2 runs (108 atoms): 319 to 409 s each on 8 vCPUs (AMD EPYC).", "RPBE stresses of the perfect crystal, for its lattice, in the DFT code (1 atoms): 5 s on 16 vCPUs (AMD EPYC).", "RPBE single point, with a search for lower electronic states, in the DFT code, 2 runs (108 atoms): 379 to 466 s each on 8 vCPUs (AMD EPYC).", "r²SCAN relaxation, 6 runs (180 to 181 atoms): 117 to 174 s each on 16 vCPUs (AMD EPYC).", "r²SCAN relaxation, 3 runs (180 atoms): 12 to 14 s each on one H100.", "r²SCAN single point, with a search for lower electronic states, in the DFT code, 2 runs (180 atoms): 74 to 94 s each on one H100.", "PBEsol single point, with a search for lower electronic states, in the DFT code, 3 runs (180 to 181 atoms): 28 to 38 s each on one H200.", "RPBE single point, with a search for lower electronic states, in the DFT code, 2 runs (180 atoms): 31 to 32 s each on one H100.", "r²SCAN relaxation, 3 runs (180 to 181 atoms): 14 to 21 s each on one H200.", "PBEsol single point, with a search for lower electronic states, in the DFT code (180 atoms): 823 s on 16 vCPUs (AMD EPYC).", "RPBE single point, with a search for lower electronic states, in the DFT code, 2 runs (180 to 181 atoms): 37 to 41 s each on one H200.", "RPBE single point, with a search for lower electronic states, in the DFT code (180 atoms): 585 s on 16 vCPUs (AMD EPYC).", "PBEsol single point, with a search for lower electronic states, in the DFT code (180 atoms): 47 s on one H100."]}